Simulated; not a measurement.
{"series": "Adsorption of the hydrogen halides on Ru(0001), with a full layer of H in fcc hollows, beyond DFT", "what_changes": "the halogen", "about": "These values are gathered from the members' own records, and the series may have further members that aren't given here. A pair of members is compared in the methods that have both. The methods disagree on it if two put it in opposite orders, each by more than any stated margin, and it's otherwise too close to tell if one is within that margin. Signs are counted likewise. A percentage is null where the mean size is within the margin. Agreement between methods doesn't show that they're right.", "quantities": [{"quantity": "adsorption energy, in eV", "methods_and_checks": ["Plane-wave PAW DFT, with one adsorbate in a periodic slab's cell. A learned potential proposed the poses, r²SCAN+rVV10 relaxed the best, and the other functionals took its lowest structure, which they relaxed again on metals and left as it was elsewhere, so another form may be lower in them. Each value is for the lowest structure found in which the adsorbate stays whole, counted from the clean slab and the free adsorbate, and is negative for binding. A member that reacted in every start, or in effect in its lowest structure, is missing. Reactions weren't searched for and no barrier was calculated, so a member with no remark on a lower product may be only metastable too. Members can also differ in their cell, as each one's coverage shows, and unlike surfaces in their slab's thickness and in how fully they're ended. The methods beyond DFT are single points on r²SCAN+rVV10's structures. The RPA takes the whole slab and PBEsol's orbitals, and rSE adds renormalised single excitations. A CCSD(T)-corrected value is RPA+rSE's on the slab, or failing that r²SCAN+rVV10's, plus CCSD(T)'s difference from it on a capped cluster."], "members": [{"member": "HF", "note": "1.0 per nm²; no bond to the surface; in r²SCAN+rVV10 its class is unchecked against measurements; in RPA its class is unchecked against measurements", "RPA": -0.06, "r²SCAN+rVV10": -0.17, "rev-vdW-DF2": -0.13, "vdW-DF2": -0.13}, {"member": "HCl", "note": "1.0 per nm²; no bond to the surface; in r²SCAN+rVV10 its class is unchecked against measurements; in RPA its class is unchecked against measurements", "RPA": -0.1, "r²SCAN+rVV10": -0.18, "rev-vdW-DF2": -0.16, "vdW-DF2": -0.15}], "agreement": {"margin": 0.05, "all methods": {"on_each_member's_sign": {"agree": 2, "disagree": 0}, "on_each_pair's_order": {"agree": 0, "disagree": 0, "too_close_to_tell": 1}}, "r²SCAN+rVV10 against RPA": {"on_each_member's_sign": {"agree": 2, "disagree": 0}, "on_each_pair's_order": {"agree": 0, "disagree": 0, "too_close_to_tell": 1}, "mean_difference": -0.095, "mean_absolute_difference_as_percent_of_the_mean_size": 118.8, "mean_absolute_difference_in_changes_between_members_as_percent_of_their_mean_size": null}, "rev-vdW-DF2 against RPA": {"on_each_member's_sign": {"agree": 2, "disagree": 0}, "on_each_pair's_order": {"agree": 0, "disagree": 0, "too_close_to_tell": 1}, "mean_difference": -0.065, "mean_absolute_difference_as_percent_of_the_mean_size": 81.2, "mean_absolute_difference_in_changes_between_members_as_percent_of_their_mean_size": null}, "vdW-DF2 against RPA": {"on_each_member's_sign": {"agree": 2, "disagree": 0}, "on_each_pair's_order": {"agree": 0, "disagree": 0, "too_close_to_tell": 1}, "mean_difference": -0.06, "mean_absolute_difference_as_percent_of_the_mean_size": 75.0, "mean_absolute_difference_in_changes_between_members_as_percent_of_their_mean_size": null}}}]}